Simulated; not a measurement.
{"property": "how strain changes a point defect's energies", "host": "hexagonal La2O3", "formula": "La2O3", "defect": "Ge on a site of La paired with Si on a site of La", "symbol": "Ge_La–Si_La", "method": "Plane-wave PAW DFT, in a supercell of 120 sites with one k-point away from Γ, Gaussian smearing of 0.01 eV and no symmetry, at 0 K and without vibrations, dispersion or spin–orbit coupling. Each charge starts from its own lowest site, structure and spin, which a search of many sites, rebonded shapes and random moves had found in r²SCAN and HSE06, without strain and with an older build. HSE06 relaxed the atoms to 0.005 eV/Å without strain, and to 0.01 at each strain of the series. DD-r²SCAN and r²SCAN each moved the atoms again, without strain. Each method has its own lattice and elastic constants, and its cutoff's middle is 510 eV in HSE06, 570 eV in DD-r²SCAN and 570 eV in r²SCAN. DD-r²SCAN is a dielectric-dependent global hybrid on r²SCAN, whose 22.5% of exact exchange is the inverse of r²SCAN's optical permittivity. Each relaxed cell was searched for lower electronic states. A strained one starts from the unstrained structure and magnetic order, so another form may come lower under strain. Dipoles come from the stress less the perfect supercell's, averaged over the defect's own symmetry.", "known_error": "Against measurements, and as a share of their mean size, HSE06 missed the volumes of 12 dopants in Si, Ge, GaAs and diamond by 20% on average, the pressure shifts of 16 levels in Si, Ge, GaAs and InP by 19%, and the traceless dipoles of 6 defects in Si and diamond by 26%, with every clear sign right. Most of those levels' shifts are largely the band's own. No other host was checked, and so no oxide or nitride.", "definitions": "Strain and stress are positive in tension. The conventional cell's a lies along x and its b in the plane of x and y, and tensors are listed as xx, yy, zz, yz, xz and xy. The elastic dipole is minus the formation energy's slope in the strain, with the atoms' chemical potentials fixed. The relaxation volume is that energy's slope in the pressure, where 1 Å³ is 6.24 meV/GPa. It's the crystal's change of volume at a fixed number of sites. An atom's listed neighbours are only its nearest, and may leave out bonds that are over about a tenth longer. Under biaxial strain the crystal is a film on the named plane with a free face, and under uniaxial stress a bar along the named direction with free sides, both by linear elasticity. Slopes are for the printed orientation under each equivalent plane or direction. The series takes at each sign the one that lowers the energy most, as if the defect could turn. The values hold only for the printed form and its copies under the host's symmetry. Any form on an unlike site or along an unlike bond wasn't strained, though it can lie close in energy and have slopes of the other sign.", "notes": ["By the search it can also take the charge -4, -2 and +2, at which it wasn't strained.", "In HSE06 a first series tipped the charge 0 into a form that is 0.01 eV lower even without strain, and all its values are for that form."], "host_crystal": {"space_group": "P-3m1", "a_b_c_Å": {"HSE06": [3.919, 3.919, 6.139], "DD-r²SCAN": [3.923, 3.923, 6.111], "r²SCAN": [3.935, 3.935, 6.127]}, "volume_per_atom_Å3": {"HSE06": 16.33, "DD-r²SCAN": 16.29, "r²SCAN": 16.43}, "bulk_modulus_GPa": {"HSE06": 117, "DD-r²SCAN": 121, "r²SCAN": 116}, "elastic_constants_in_HSE06_GPa": {"C11": 215, "C12": 127, "C13": 83, "C14": 35, "C24": -35, "C33": 138, "C44": 63, "C56": 35, "C66": 44}, "band_gap_eV": {"HSE06": 5.28, "DD-r²SCAN": 6.05, "r²SCAN": 4.23}, "gap_under_pressure_meV_per_GPa": {"HSE06": 5.2, "DD-r²SCAN": 3.0, "r²SCAN": 1.8}}, "states": [{"charge": 0, "net_spin_μB": 0, "structure_in_HSE06": {"point_group_within_0.1_Å": "m", "in_words": "One Ge has 2 O at 1.90 Å and 1 O at 2.09 Å, and lies 0.27 Å from a site of La, which in the perfect crystal has 7 neighbours at a mean 2.53 Å. One Si has 4 O at 1.63 to 1.68 Å, and lies 0.85 Å from a site of La, which in the perfect crystal has 7 neighbours at a mean 2.53 Å. The host's other largest moves are O by 0.91 Å, O by 0.70 Å, O by 0.69 Å and O by 0.53 Å.", "nearest_atoms_Å": ["Ge -0.99 -0.57 1.25", "Si 0.99 0.57 -1.23", "O -0.25 -0.15 -2.00", "O 2.45 -0.18 -1.39", "O 1.08 2.21 -1.40", "O 0.68 0.39 0.41", "O -0.88 -2.23 0.35", "O -2.37 0.36 0.34"]}, "Bader_charges_and_volumes_in_HSE06": "Ge +1.31 e and 15.2 Å³; Si +3.27 e and 3.1 Å³; the perfect host's La +2.13 e and 18.6 Å³; the perfect host's O -1.42 e and 14.8 Å³", "elastic_dipole_eV": {"HSE06": [-16.6, -13.8, 2.7, -0.6, -1.0, -2.4], "DD-r²SCAN": [-20.0, -17.2, 1.3, -0.8, -1.3, -2.4], "r²SCAN": [-19.0, -16.3, 1.2, -0.7, -1.2, -2.3]}, "relaxation_volume_Å3": {"HSE06": -5.7, "DD-r²SCAN": -7.9, "r²SCAN": -7.8}, "slopes_of_the_formation_energy": {"meV_per_%_of_biaxial_strain": {"(0 0 1)": {"HSE06": 337, "DD-r²SCAN": 389, "r²SCAN": 368}}, "meV_per_%_of_strain_under_uniaxial_stress": {"[1 0 0], [1 1 0]": {"HSE06": 75, "DD-r²SCAN": 91, "r²SCAN": 86}, "[0 1 0]": {"HSE06": 22, "DD-r²SCAN": 42, "r²SCAN": 40}}}}], "agreement_of_the_methods": "Each of the defect's volumes and slopes has 3 methods. Of the 4 that aren't close to zero, they agree on every sign, and their range is a median 23% of the largest size.", "series_in_HSE06": {"hydrostatic_pressure": {"volume_change_%": [-1.5, 0.0, 1.5], "pressure_GPa": [1.81, 0.0, -1.7], "band_gap_eV": [5.284, 5.28, 5.272], "charge_0": {"change_in_formation_energy_meV": [-80, 0, 42], "mean_distance_from_Ge_to_its_3_nearest_O_Å": [1.959, 1.961, 1.96], "mean_distance_from_Si_to_its_4_nearest_O_Å": [1.652, 1.653, 1.654]}}, "biaxial_strain_on_(0 0 1)": {"strain_%": [-2.0, -1.0, 0.0, 1.0, 2.0], "stress_GPa": [-5.24, -2.52, 0.0, 2.3, 4.39], "volume_change_per_unit_strain": 0.79, "band_gap_eV": [5.377, 5.353, 5.28, 5.163, 5.05], "charge_0": {"change_in_formation_energy_meV": [-826, -376, 0, 297, 507], "mean_distance_from_Ge_to_its_3_nearest_O_Å": [1.958, 1.961, 1.961, 1.958, 1.953], "mean_distance_from_Si_to_its_4_nearest_O_Å": [1.647, 1.651, 1.653, 1.655, 1.657]}}, "uniaxial_stress_along_[1 0 0]_unless_another_is_named": {"strain_%": [-1.0, 0.0, 1.0], "stress_GPa": [-0.83, 0.0, 0.81], "volume_change_per_unit_strain": 0.13, "band_gap_eV": [5.257, 5.28, 5.249], "charge_0": {"direction": ["[1 0 0]", null, "[0 1 0]"], "change_in_formation_energy_meV": [-79, 0, 10], "mean_distance_from_Ge_to_its_3_nearest_O_Å": [1.96, 1.961, 1.96], "mean_distance_from_Si_to_its_4_nearest_O_Å": [1.653, 1.653, 1.653]}}}, "run_times": ["HSE06 relaxation and search for lower states of the perfect supercell, in the DFT code (120 atoms): 48 s on one H200.", "HSE06 relaxation and search for lower states, in the DFT code, 2 runs (120 atoms): 34 to 35 s each on one H100.", "HSE06 relaxations and searches for lower states under strain of the perfect supercell, in the DFT code, 5 runs (120 atoms): 47 to 87 s each on one H200.", "HSE06 relaxations and searches for lower states under strain, in the DFT code, 2 runs (120 atoms): 221 to 224 s each on one H100.", "DD-r²SCAN relaxation and search for lower states of the perfect supercell, in the DFT code (120 atoms): 39 s on one H200.", "DD-r²SCAN relaxation and search for lower states, in the DFT code (120 atoms): 42 s on one H100.", "r²SCAN relaxation and search for lower states of the perfect supercell, in the DFT code (120 atoms): 177 s on 8 vCPUs (AMD EPYC).", "r²SCAN relaxation and search for lower states, in the DFT code (120 atoms): 259 s on 8 vCPUs (AMD EPYC 9755)."]}